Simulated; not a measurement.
{"formula": "NiAu4", "space_group": "C2/m", "property": "magnetic ground state among collinear orders", "method": {"name": "r²SCAN", "program": "dft", "known_error": "On metals of V to Ni other than oxides and halides in our tests, it told rightly whether a magnet has a net moment or is an antiferromagnet in 82 of 96, made strong magnets' net moments 14% too large on average, and gave moments to 13 of 22 that have no magnetic order. Its competing phases and elements may have used any of our builds. Put on one zero, their energies agreed within 0.13 meV per atom in nine of ten, but about one magnetic run in fifty ended in another state."}, "notes": ["The moments are spins alone, and a site's is that within a sphere whose radius is about 0.4 of its atom's shortest bond.", "Plain r²SCAN's moments in the antiferromagnetic metals that we tested were about right where the measured ones are large, but 1 to 2 μB too high where those are about 2 μB or less. Plain r²SCAN also gives moments, small or large, to many metals that have no magnetic order."], "caution": "Some of these results are doubtful; see the notes after them.", "structure": {"cell": {"a": 10.641, "b": 2.837, "c": 7.534, "beta": 134.33}, "sites": [["Ni", "2a", 0, 0, 0], ["Au", "4i", 0.2191, 0, 0.804], ["Au", "4i", 0.4149, 0, 0.636]], "relaxed_in": "r²SCAN", "starting_structure": "a guess, made by putting other elements into another crystal's structure, and relaxing or resizing it with learned potentials"}, "values": {"magnetic_order": "antiferromagnetic", "kind_of_order_is_decided_in_this_method": true, "net_moment_μB_per_formula_unit": 0.0, "site_moments_μB": {"Ni": [0.61, -0.61]}, "list_of_orders": [{"order": "the ground state's order (spins opposed in none of the Ni–Ni pairs at 2.85 Å, all at 5.45 Å and all at 5.60 Å)", "energy_meV_per_magnetic_atom": -1.2}, {"order": "no moments", "energy_meV_per_magnetic_atom": 0}]}, "ground_state": {"method": "r²SCAN", "program": "dft", "energy_above_hull_meV_per_atom": 61}, "notes_on_the_results": {"notes": ["By their coarse meshes of k-points, the list's energies can be several meV off.", "The crystal's relaxation began in space group I4/m with 5 atoms in the primitive cell, and didn't keep that symmetry.", "Spins are parallel out to 2.84 Å, and opposed in all of the Ni–Ni pairs at 5.51 Å and in all at 5.57 Å. The spins form alternating (100) layers, 3.8 Å apart. Only some starts reach its moments, and DFT often gives such a metal moments that the real one lacks, so this one's may not be real.", "This is the lowest state found from eight collinear starts. The list's distances and energies, per Ni, are from rougher runs with fewer k-points, on the structure to which parallel spins first relaxed. With the two compared states relaxed and with the full k-points, this state lies 6.5 meV per Ni below parallel spins.", "Parallel spins end 3.0 meV per Ni lower from a later start than from their first one, which may come from another structure, other moments or another filling of the orbitals.", "Its bands and formation energy have no values with spin–orbit coupling, since the further runs for that didn't find the crystal's magnetic state again."]}}